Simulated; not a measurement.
{"series": "Pairs of Ge on a site of Al with a defect on a site of Al in wurtzite AlN, at the charge -1", "what_changes": "the partner", "about": "These values are gathered from the members' own records, and the series may have further members that aren't given here. A pair of members is compared in the methods that have both. The methods disagree on it if two put it in opposite orders, each by more than any stated margin, and it's otherwise too close to tell if one is within that margin. Signs are counted likewise. A percentage is null where the mean size is within the margin. Agreement between methods doesn't show that they're right.", "quantities": [{"quantity": "the relaxation volume with the Fermi level tied to the valence band's edge, in Å³", "methods_and_checks": ["Plane-wave PAW DFT, from supercells' stresses, with each method on its own lattice. Against measurements, and as a share of their mean size, HSE06 missed the volumes of 12 dopants in Si, Ge, GaAs and diamond by 20% on average, the pressure shifts of 16 levels in Si, Ge, GaAs and InP by 19%, and the traceless dipoles of 6 defects in Si and diamond by 26%, with every clear sign right. Most of those levels' shifts are largely the band's own. No other host was checked, and so no oxide or nitride."], "members": [{"member": "B on a site of Al", "HSE06": 3.3, "DD-r²SCAN": 3.4, "r²SCAN": 3.5}, {"member": "Hf on a site of Al", "HSE06": 15.6, "DD-r²SCAN": 15.4, "r²SCAN": 15.6}, {"member": "Li on a site of Al", "HSE06": 3.4, "DD-r²SCAN": 3.2, "r²SCAN": 3.3}, {"member": "Sc on a site of Al", "HSE06": 14.6, "DD-r²SCAN": 14.6, "r²SCAN": 14.8}, {"member": "Ti on a site of Al", "HSE06": 11.4, "DD-r²SCAN": 11.4, "r²SCAN": 11.3}, {"member": "Zr on a site of Al", "HSE06": 16.1, "DD-r²SCAN": 16.2, "r²SCAN": 16.4}, {"member": "a vacancy of Al", "HSE06": 4.1, "DD-r²SCAN": 3.9, "r²SCAN": 3.8}], "agreement": {"margin": 0.7, "all methods": {"on_each_member's_sign": {"agree": 7, "disagree": 0}, "on_each_pair's_order": {"agree": 17, "disagree": 0, "too_close_to_tell": 4}}, "DD-r²SCAN against HSE06": {"on_each_member's_sign": {"agree": 7, "disagree": 0}, "on_each_pair's_order": {"agree": 17, "disagree": 0, "too_close_to_tell": 4}, "mean_difference": -0.0571, "mean_absolute_difference_as_percent_of_the_mean_size": 1.2, "mean_absolute_difference_in_changes_between_members_as_percent_of_their_mean_size": 2.3}, "r²SCAN against HSE06": {"on_each_member's_sign": {"agree": 7, "disagree": 0}, "on_each_pair's_order": {"agree": 17, "disagree": 0, "too_close_to_tell": 4}, "mean_difference": 0.0286, "mean_absolute_difference_as_percent_of_the_mean_size": 1.8, "mean_absolute_difference_in_changes_between_members_as_percent_of_their_mean_size": 3.7}}}]}